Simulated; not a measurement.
{"formula": "KVNiAs2", "space_group": "I-4m2", "property": "orbital make-up of the electronic states", "method": {"name": "r²SCAN, with Löwdin's projections of the states", "program": "our DFT code", "known_error": "In our tests on 61 crystals, our DFT code and VASP agreed within 0.05 eV on a centre and 1 point on a share nine times in ten, but another choice of orbitals often changes a share by 10 to 60% of itself, and typically moves a centre by 0.1 eV, or by 0.3 for an early metal's d and 0.7 for a metal's p."}, "notes": ["Our DFT code projects the states on free atoms' orbitals, made orthogonal by Löwdin's method, and our own script averages over energy, so counts and shares are approximate.", "A shell's centre is the mean energy of the middle 80% of its filled states, over all its element's atoms, and its marks are the means around their 10% and 90% points. Its count includes its share of the bonds, so a formally empty shell has one too.", "Energies are from the valence-band top, and states are counted down to −12 eV, or −17 for K 3p, V 3d, As 4s and As 4p. A shell may have gaps between its marks, so its centre is a mean and needn't be a level. Weight in a distant band can pull a mark far out, and the centre too.", "The shares of the highest filled and the lowest empty state are means over any states that are degenerate with them. Those within 0.3 eV can differ, since a flatter band nearby can outweigh that state.", "The rest of the states lies in shells that aren't named, such as most elements' outer s, or in no orbital, as between the atoms. Most metals' empty p shells aren't projected on, so their neighbours' counts and shares take in part of that weight.", "The remaining notes are on the crystal's structure and ground state.", "r²SCAN can choose the wrong magnetic order, or give one to a crystal that really has none."], "caution": "The crystal's structure or ground state is in some doubt; see the notes after the results.", "structure": {"cell": {"a": 3.877, "c": 13.96}, "sites": [["K", "2a", 0, 0, 0], ["V", "2c", 0, 0.5, 0.25], ["Ni", "2d", 0, 0.5, 0.75], ["As", "4e", 0, 0, 0.3501]], "relaxed_in": "r²SCAN", "starting_structure": "a guess, made by putting other elements into another crystal's structure, and relaxing or resizing it with learned potentials"}, "values": {"filled_shells": {"K 3p": {"electrons_per_atom": 6.0, "centre_eV": -14.71, "lower_mark_eV": -14.9, "upper_mark_eV": -14.6}, "V 3d": {"electrons_per_atom": 3.9, "centre_eV": -1.99, "lower_mark_eV": -4.8, "upper_mark_eV": -0.4}, "Ni 3d": {"electrons_per_atom": 8.9, "centre_eV": -1.79, "lower_mark_eV": -3.4, "upper_mark_eV": -0.6}, "As 4s": {"electrons_per_atom": 1.7, "centre_eV": -11.06, "lower_mark_eV": -11.8, "upper_mark_eV": -8.0}, "As 4p": {"electrons_per_atom": 4.0, "centre_eV": -3.07, "lower_mark_eV": -4.6, "upper_mark_eV": -1.1}}, "shares_within_0.3_eV_of_the_valence_band_top_percent": {"Ni 3d": 40, "V 3d": 36, "As 4p": 20, "the rest": 4}, "shares_within_0.3_eV_of_the_conduction_band_bottom_percent": {"V 3d": 73, "Ni 3d": 12, "As 4p": 10, "As 4s": 1, "the rest": 4}, "shares_of_the_highest_filled_state_percent": {"Ni 3d": 39, "V 3d": 34, "As 4p": 24, "the rest": 2}, "shares_of_the_lowest_empty_state_percent": {"V 3d": 73, "Ni 3d": 13, "As 4p": 8, "As 4s": 1, "the rest": 5}}, "ground_state": {"method": "r²SCAN", "program": "our DFT code", "energy_above_hull_meV_per_atom": 0, "magnetic_order": "antiferromagnetic"}, "notes_on_the_results": {"notes": ["The highest energy at which K 3p holds most of the states is −14.60 eV, and the next band begins 2.25 eV above that.", "The remaining notes are on the crystal's structure and ground state.", "Calculated moments can open a gap as narrow as this crystal's in one that is really a metal, as r²SCAN's do in TaSe₂, though a real gap may also be wider."]}, "run_times": {"this_property": ["Our DFT code, r²SCAN single point with density of states (10 atoms, 6×6×6 k-mesh, 1,210-point k-mesh for the density of states, spin-polarised): 1.9 min on 16 vCPUs (Intel Xeon)."]}}